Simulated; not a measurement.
{"formula": "La6ReCl10", "space_group": "P1", "property": "orbital make-up of the electronic states", "method": {"name": "r²SCAN+rVV10, with Löwdin's projections of the states", "program": "our DFT code", "known_error": "In our tests on 61 crystals, our DFT code and VASP agreed within 0.05 eV on a centre and 1 point on a share nine times in ten, but another choice of orbitals often changes a share by 10 to 60% of itself, and typically moves a centre by 0.1 eV, or by 0.3 for an early metal's d and 0.7 for a metal's p."}, "notes": ["Our DFT code projects the states on free atoms' orbitals, made orthogonal by Löwdin's method, and our own script averages over energy, so counts and shares are approximate.", "A shell's centre is the mean energy of the middle 80% of its filled states, over all its element's atoms, and its marks are the means around their 10% and 90% points. Its count includes its share of the bonds, so a formally empty shell has one too.", "Energies are from the valence-band top, and states are counted down to −12 eV, or −17 for La 5d and Cl 3p. A shell may have gaps between its marks, so its centre is a mean and needn't be a level. Weight in a distant band can pull a mark far out, and the centre too.", "The shares of the highest filled and the lowest empty state are means over any states that are degenerate with them. Those within 0.3 eV can differ, since a flatter band nearby can outweigh that state.", "The rest of the states lies in shells that aren't named, such as most elements' outer s, or in no orbital, as between the atoms. Most metals' empty p shells aren't projected on, so their neighbours' counts and shares take in part of that weight.", "The d shell of La is wide enough to take in part of the neighbours' states, so its weight in the filled states can be too high.", "The f shell of La is empty in the free atom, so its count is mixed in from other states, and its weight in the filled states depends much on the projection.", "r²SCAN puts the empty f levels of La too low, so their share of the lowest empty states can be too high.", "These states are calculated without spin–orbit coupling, which would split Re 5d.", "The remaining notes are on the crystal's structure and ground state.", "r²SCAN+rVV10 can choose the wrong magnetic order, or give one to a crystal that really has none."], "caution": "The crystal's structure or ground state is in some doubt; see the notes after the results.", "structure": {"cell": {"a": 7.574, "b": 8.953, "c": 8.946, "alpha": 110.09, "beta": 111.89, "gamma": 98.86}, "sites": [["La", "1a", 0, 0, 0], ["La", "1a", 0.1374, 0.3661, 0.8763], ["La", "1a", 0.3055, 0.7959, 0.7794], ["La", "1a", 0.4442, 0.157, 0.654], ["La", "1a", 0.5869, 0.2745, 0.1973], ["La", "1a", 0.8583, 0.8791, 0.4567], ["Re", "1a", 0.2249, 0.0708, 0.8264], ["Cl", "1a", -0.0046, 0.6597, 0.8624], ["Cl", "1a", 0.1396, 0.8869, 0.3096], ["Cl", "1a", 0.3062, 0.2701, 0.344], ["Cl", "1a", 0.44, 0.4957, 0.7886], ["Cl", "1a", 0.4781, 0.5767, 0.2215], ["Cl", "1a", 0.6088, 0.8707, 0.6546], ["Cl", "1a", 0.6763, 0.9516, 0.125], ["Cl", "1a", 0.7709, 0.2044, 0.5317], ["Cl", "1a", 0.837, 0.2874, 0.9991], ["Cl", "1a", 0.9646, 0.5776, 0.4308]], "relaxed_in": "r²SCAN+rVV10", "starting_structure": "a guess, made by putting other elements into another crystal's structure, and relaxing or resizing it with learned potentials"}, "values": {"filled_shells": {"La 5d": {"electrons_per_atom": 1.7, "centre_eV": -3.23, "lower_mark_eV": -6.5, "upper_mark_eV": -0.1}, "La 4f": {"electrons_per_atom": 0.2, "centre_eV": -2.63, "lower_mark_eV": -5.8, "upper_mark_eV": -0.4}, "Re 5d": {"electrons_per_atom": 6.0, "centre_eV": -1.51, "lower_mark_eV": -2.2, "upper_mark_eV": -1.0}, "Cl 3p": {"electrons_per_atom": 5.4, "centre_eV": -5.57, "lower_mark_eV": -6.5, "upper_mark_eV": -4.6}}, "shares_within_0.3_eV_of_the_valence_band_top_percent": {"La 5d": 75, "La 4f": 5, "Cl 3p": 4, "the rest": 15}, "shares_within_0.3_eV_of_the_conduction_band_bottom_percent": {"La 5d": 72, "La 4f": 9, "Cl 3p": 4, "Re 5d": 1, "the rest": 14}, "shares_of_the_highest_filled_state_percent": {"La 5d": 72, "La 4f": 7, "Cl 3p": 4, "Re 5d": 1, "the rest": 16}, "shares_of_the_lowest_empty_state_percent": {"La 5d": 76, "La 4f": 7, "Cl 3p": 2, "Re 5d": 1, "the rest": 14}}, "ground_state": {"method": "r²SCAN+rVV10", "program": "our DFT code", "energy_above_hull_meV_per_atom": 19, "magnetic_order": "antiferromagnetic"}, "notes_on_the_results": {"notes": ["The remaining notes are on the crystal's structure and ground state.", "Each spin is spread over several atoms or lies between them. The spin density's absolute value adds up to 1.18 μB per formula unit, and the moments within atomic spheres, without their signs, to 0.31. The state that counts as parallel spins has a net moment of 1.00 μB per formula unit.", "The ground state's band edges weren't searched for again with spin–orbit coupling, so its gap with that may be too wide.", "In r²SCAN+rVV10, a gap as narrow as this crystal's is often half the real one, or less."]}, "run_times": {"this_property": ["Our DFT code, r²SCAN+rVV10 single point with density of states (34 atoms, 36 k-points, 6×6×6 k-mesh for the density of states, spin-polarised): 16 min on 16 vCPUs (Intel Xeon)."]}}